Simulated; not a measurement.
{"formula": "Fr2RbYBr6", "space_group": "Fm-3m", "property": "orbital make-up of the electronic states", "method": {"name": "r²SCAN+rVV10, with Löwdin's projections of the states", "program": "our DFT code", "known_error": "In our tests on 61 crystals, our DFT code and VASP agreed within 0.05 eV on a centre and 1 point on a share nine times in ten, but another choice of orbitals often changes a share by 10 to 60% of itself, and typically moves a centre by 0.1 eV, or by 0.3 for an early metal's d and 0.7 for a metal's p."}, "notes": ["Our DFT code projects the states on free atoms' orbitals, made orthogonal by Löwdin's method, and our own script averages over energy, so counts and shares are approximate.", "A shell's centre is the mean energy of the middle 80% of its filled states, over all its element's atoms, and its marks are the means around their 10% and 90% points. Its count includes its share of the bonds, so a formally empty shell has one too.", "Energies are from the valence-band top, and states are counted down to −17 eV. A shell may have gaps between its marks, so its centre is a mean and needn't be a level. Weight in a distant band can pull a mark far out, and the centre too.", "The shares of the highest filled and the lowest empty state are means over any states that are degenerate with them. Those within 0.3 eV can differ, since a flatter band nearby can outweigh that state.", "The rest of the states lies in shells that aren't named, such as most elements' outer s, or in no orbital, as between the atoms. At the lowest empty state it is so large that the named shells are a poor description. Most metals' empty p shells aren't projected on, so their neighbours' counts and shares take in part of that weight.", "The d shell of Y is wide enough to take in part of the neighbours' states, so its weight in the filled states can be too high.", "These states are calculated without spin–orbit coupling, which would split Br 4p and Rb 4p.", "The remaining notes are on the crystal's structure and ground state.", "Nearly all the compounds of Fr from which the hull is built are copies of like elements' compounds, so a missing competing phase is likelier than usual.", "The gap of a halide in r²SCAN+rVV10 is typically 25 to 35% too narrow, by our tests."], "values": {"filled_shells": {"Rb 4p": {"electrons_per_atom": 6.0, "centre_eV": -8.7, "lower_mark_eV": -8.7, "upper_mark_eV": -8.7}, "Y 4d": {"electrons_per_atom": 1.7, "centre_eV": null, "lower_mark_eV": null, "upper_mark_eV": -1.3}, "Br 4p": {"electrons_per_atom": 5.6, "centre_eV": -0.9, "lower_mark_eV": -1.7, "upper_mark_eV": -0.2}}, "shares_within_0.3_eV_of_the_valence_band_top_percent": {"Br 4p": 99, "the rest": 1}, "shares_within_0.3_eV_of_the_conduction_band_bottom_percent": {"Y 4d": 68, "Br 4p": 6, "the rest": 26}, "shares_of_the_highest_filled_state_percent": {"Br 4p": 100}, "shares_of_the_lowest_empty_state_percent": {"the rest": 100}}, "structure": {"cell": {"a": 11.885}, "sites": [["Fr", "8c", 0.25, 0.25, 0.25], ["Rb", "4a", 0, 0, 0], ["Y", "4b", 0.5, 0.5, 0.5], ["Br", "24e", 0.2673, 0, 0]], "relaxed_in": "r²SCAN+rVV10", "starting_structure": "a guess, made by putting other elements into another crystal's structure, with its cell estimated from like compounds, by learned potentials and a fit to DFT's volumes"}, "ground_state": {"method": "r²SCAN+rVV10", "program": "our DFT code", "energy_above_hull_meV_per_atom": 31, "magnetic_order": "none"}, "notes_on_the_results": {"notes": ["Part of Y 4d lies far down, among the s bands, which pull its lower mark down to −12.9 eV, and can pull its centre too, which comes out at −2.58 eV, so neither is given as a value.", "The highest energy at which Rb 4p holds most of the states is −8.68 eV, and the next band begins 2.95 eV above that."]}, "run_times": {"this_property": ["Our DFT code, r²SCAN+rVV10 single point with density of states (10 atoms, 4×4×4 k-mesh, 8×8×8 k-mesh for the density of states): 13 s on 16 vCPUs (AMD EPYC)."]}}